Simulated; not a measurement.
{"material": "P-6m2 MoP(0001) on F-43m ZnSe(110)", "family": "metals on semiconductors and insulators", "design": {"substrate": "ZnSe", "film": "MoP", "fit": 1}, "method": "One abrupt interface between two stoichiometric slabs in vacuum, at 0 K, with the film strained to the substrate. Indices are on the axes of each space group's standard setting. Each crystal was relaxed beforehand in r²SCAN+rVV10 in VASP. The learned potential PET-MAD ranked its faces and endings, and with D3 chose the arrangement, and but for magnetic metals and some other magnets set the film's thinning and inner displacements and each slab's far face, which DFT holds as they are. r²SCAN+rVV10 in our DFT code (PAW, 480 eV, dipole correction) relaxed up to 6 Å on each side of the interface, and the same atoms of each slab alone, for up to three pairs of endings. The values are those of the pair with the highest work of separation less the cost of its two cuts, which is the potential's less what the bare slabs gain in DFT. Band edges are those of the unstrained bulk crystals in HSE06, plus any spin–orbit shift from r²SCAN in VASP, lined up by the atoms' potentials in each slab's middle, and followed to the interface along any field there.", "check_against_measurements": {"summary": "The barriers were compared with published measurements on 249 pairs, whatever face was measured and with a pair's two barriers related by its measured gap, and were 0.45 eV off for electrons and 0.53 for holes (root mean square), with the largest misses on wide gaps. Their differences between two substrates under one metal beat predicting none, though for electrons only narrowly without the gaps of over 5 eV, but those between two metals on one substrate didn't: they were 0.44 eV off against 0.38, though 70% of those measured at 0.2 eV or more had the right sign. The works were compared with those of 62 pairs, mostly from liquid drops on ceramics or glass and then raised by 28% (the median by which the solid metals' calculated surface energies exceed their liquids' measured surface tensions), and were 0.76 J/m² too high on average, most of all on nitrides, SiC and diamond, and their differences were worse than predicting none (1.04 against 0.54 J/m²). The dipole is unchecked. Where two metals' barriers were calculated to differ by 0.65 eV or more, the measured difference was typically a third of that, so a ranking of metals is the calculation's, and may not hold in real contacts. The 25 electron barriers that were calculated at 0.6 eV or less, with 1.5 eV or more for holes, were 0.5 eV too low on average. About a fifth of the library was added after this comparison: most of its magnets, ordered alloys and semimetals, every crystal of over 24 atoms, and those with Pr, Nd or a noble gas. Eleven electron barriers with those metals, seven of them Cr's, were then 0.77 eV off, or 0.43 without Cr on BN, which was 2.2 eV too low. Three more were stopped unfinished.", "properties": {"electron barrier": {"bar": "missed, with an error in a change of substrate of 0.63 eV, against a bar of 0.40 and 1.31 for predicting no change", "least_change_taken_as_resolved": "0.65 eV"}, "hole barrier": {"bar": "missed, with an error in a change of substrate of 0.80 eV, against a bar of 0.40 and 1.71 for predicting no change", "least_change_taken_as_resolved": "0.8 eV"}}, "failed": {"a barrier's change between two metals on one substrate": "an error of 0.44 eV, against a bar of 0.40 and 0.38 for predicting no change", "work of separation": "an error in a change of 1.04 J/m², against a bar of 0.45 and 0.54 for predicting no change"}}, "known_limit": "Against measurements of liquid metals on crystals with a gap, this method's works of separation did worse than predicting no change. They are those of ideal, clean faces, and can be many times the measured ones, above all on diamond, SiC and nitrides. Our DFT code often warns that a k-mesh, which is shifted off Γ, lacks the crystal's symmetry. For 107 bulk crystals with that warning, the HSE06 gaps were within 0.1 eV of VASP's. Its effect on the slabs is untested.", "warnings": ["Nothing tests how far the two crystals would react in time, or whether this interface could be grown. Other faces, endings or oxygen contents can give very different values."], "caution": "Some of these results are doubtful; see the notes after them.", "substrate": {"formula": "ZnSe", "space_group": "F-43m", "lattice_lengths_A": [5.645, 5.645, 5.645], "face": "(110)", "cells_in_the_ending": 1, "outer_planes_before_relaxing": "ZnSe, ZnSe at 2.0 Å", "on_the_relaxed_bare_face": "each element's outermost atom lies at a depth of 0.0 Å for Se and 0.6 Å for Zn", "hse06_gap_eV": 2.34, "r2scan_rvv10_gap_without_spin_orbit_coupling_eV": 1.87, "spin_orbit_coupling_included": true, "bare_ionisation_energy_eV": 6.18, "bare_electron_affinity_eV": 3.84}, "film": {"formula": "MoP", "space_group": "P-6m2", "lattice_lengths_A": [3.229, 3.229, 3.18], "face": "(0001)", "cells_in_the_ending": 1, "outer_planes_before_relaxing": "Mo, P at 1.6 Å", "on_the_relaxed_bare_face": "each element's outermost atom lies at a depth of 0.0 Å for Mo and 1.4 Å for P", "note": "The lattice lengths are the unstrained crystal's, and the bare levels the strained film's.", "bare_work_function_eV": 4.24}, "fit": "10 cells of MoP(0001) on 4 of ZnSe(110), with [10-10] along [001], in 90.1 Å² and 160 atoms; the film is strained by +0.9% and −1.1% in the plane and +0.2% along its normal", "values": {"electron_barrier_eV": 0.51, "hole_barrier_eV": 1.83, "work_of_separation_J_per_m2": 2.58, "shortest_distance_across_A": 2.53, "interface_dipole_eV": -0.1}, "standard_errors": {}, "definitions": {"electron_barrier_eV": "The substrate's conduction edge less the Fermi level.", "hole_barrier_eV": "The Fermi level less the substrate's valence edge.", "work_of_separation_J_per_m2": "The energy to part the interface into two relaxed slabs, with the film still strained.", "shortest_distance_across_A": "The shortest distance between an atom of the substrate and one of the film.", "interface_dipole_eV": "How far joining raises the film's levels against the substrate's, from where a common vacuum level puts them."}, "search": ["the learned potential PET-MAD, with D3's dispersion, relaxed 32 placings of 2 pairs of endings, and has a work of separation of 2.64 J/m² for this one", "ZnSe ends, before relaxing and in one cell of its face, in ZnSe, ZnSe at 2.0 Å", "MoP ends, before relaxing and in one cell of its face, in Mo, P at 1.6 Å"], "other_endings": [], "bonding": "shortest distance across 2.53 Å (Mo–Se, the film's atom first); contacts within 1.17 times their covalent radii and 0.7 Å of both atoms' shortest: Mo–Se 13.3 per nm² at 2.53–2.68 Å, Mo–Zn 13.3 per nm² at 2.57–3.09 Å", "structure": {"cell_A": [[0.0, 5.645, 0.0], [-15.966, 0.0, 0.0], [0.0, 0.0, 44.8]], "symbols": "Zn Se Zn Se Zn Se Zn Se Zn Se Zn Se Zn Se Zn Se Zn Se Zn Se Zn Se Zn Se Zn Se Zn Se Zn Se Zn Se Zn Se Zn Se Zn Se Zn Se Zn Se Zn Se Zn Se Zn Se Zn Se Zn Se Zn Se Zn Se Zn Se Zn Se Zn Se Zn Se Zn Se Zn Se Zn Se Zn Se Zn Se Zn Se Zn Se Zn Se P Mo P Mo P Mo P Mo P Mo P Mo P Mo P Mo P Mo P Mo P Mo P Mo P Mo P Mo P Mo P Mo P Mo P Mo P Mo P Mo P Mo P Mo P Mo P Mo P Mo P Mo P Mo P Mo P Mo P Mo P Mo P Mo P Mo P Mo P Mo P Mo P Mo P Mo P Mo P Mo", "substrate_atoms": 80, "positions_from_the_learned_potential_A": [[-9.98, 3.24, 7.38], [-7.99, 4.36, 6.75], [-11.97, 5.63, 8.82], [-9.98, 1.41, 8.92], [-9.98, 2.83, 10.92], [-11.97, 4.25, 10.87], [-11.97, 0.0, 12.89], [-9.98, 1.41, 12.89], [-9.98, 2.82, 14.88], [-11.97, 4.23, 14.88], [-11.97, 0.0, 16.88], [-9.98, 1.41, 16.88], [-9.98, 2.82, 18.87], [-11.97, 4.23, 18.87], [-11.98, 5.62, 20.86], [-10.01, 1.42, 20.88], [-9.93, 2.95, 22.73], [-11.99, 4.23, 22.89], [-11.47, 5.02, 25.13], [-9.72, 2.26, 25.15], [-5.99, 3.24, 7.38], [-3.99, 4.36, 6.75], [-7.98, 5.63, 8.82], [-5.99, 1.41, 8.92], [-5.99, 2.83, 10.92], [-7.98, 4.25, 10.87], [-7.98, 0.0, 12.89], [-5.99, 1.41, 12.89], [-5.99, 2.82, 14.88], [-7.98, 4.23, 14.88], [-7.98, 0.0, 16.88], [-5.99, 1.41, 16.88], [-5.99, 2.82, 18.87], [-7.98, 4.23, 18.87], [-7.98, 0.09, 20.76], [-5.96, 1.42, 20.89], [-6.03, 2.95, 22.73], [-7.98, 4.39, 22.76], [-7.99, 5.16, 25.07], [-6.26, 2.26, 25.15], [-2.0, 3.24, 7.38], [-0.0, 4.36, 6.75], [-3.99, 5.63, 8.82], [-2.0, 1.41, 8.92], [-1.99, 2.83, 10.92], [-3.99, 4.25, 10.87], [-3.99, 0.0, 12.89], [-2.0, 1.41, 12.89], [-2.0, 2.82, 14.88], [-3.99, 4.23, 14.88], [-3.99, 0.0, 16.88], [-2.0, 1.41, 16.88], [-2.0, 2.82, 18.87], [-3.99, 4.23, 18.87], [-3.98, 5.62, 20.86], [-2.01, 1.39, 20.88], [-2.0, 2.76, 22.88], [-3.98, 4.23, 22.89], [-4.53, 5.04, 25.13], [-1.79, 1.46, 25.04], [-13.97, 3.24, 7.38], [-11.98, 4.36, 6.75], [-15.96, 5.63, 8.82], [-13.97, 1.41, 8.92], [-13.97, 2.83, 10.92], [-15.97, 4.25, 10.87], [0.0, 0.0, 12.89], [-13.97, 1.41, 12.89], [-13.97, 2.82, 14.88], [0.0, 4.23, 14.88], [0.0, 0.0, 16.88], [-13.97, 1.41, 16.88], [-13.97, 2.82, 18.87], [0.0, 4.23, 18.87], [-0.0, 0.03, 20.83], [-13.95, 1.38, 20.88], [-13.96, 2.75, 22.88], [-15.96, 4.13, 22.75], [-15.95, 4.29, 25.12], [-14.19, 1.47, 25.04], [-0.01, 2.28, 38.05], [-0.01, 0.41, 36.46], [-0.01, 2.29, 34.87], [-0.01, 0.42, 33.28], [-0.01, 2.29, 31.68], [-0.01, 0.43, 30.07], [-0.01, 2.35, 28.45], [-0.01, 0.63, 26.84], [-3.2, 2.28, 38.05], [-3.2, 0.41, 36.46], [-3.2, 2.29, 34.87], [-3.2, 0.42, 33.28], [-3.2, 2.29, 31.68], [-3.19, 0.41, 30.11], [-3.21, 2.31, 28.52], [-3.11, 0.54, 27.01], [-1.6, 5.11, 38.05], [-1.6, 3.23, 36.46], [-1.6, 5.11, 34.87], [-1.6, 3.24, 33.28], [-1.6, 5.12, 31.68], [-1.59, 3.26, 30.11], [-1.57, 5.12, 28.4], [-1.65, 3.15, 26.99], [-6.39, 2.28, 38.05], [-6.39, 0.41, 36.46], [-6.39, 2.29, 34.87], [-6.39, 0.42, 33.28], [-6.4, 2.28, 31.68], [-6.4, 0.39, 30.09], [-6.41, 2.26, 28.49], [-6.33, 0.45, 26.93], [-4.8, 5.11, 38.05], [-4.8, 3.23, 36.46], [-4.8, 5.11, 34.87], [-4.8, 3.24, 33.28], [-4.8, 5.12, 31.68], [-4.81, 3.24, 30.12], [-4.77, 5.11, 28.43], [-4.82, 3.17, 27.02], [-9.59, 2.28, 38.05], [-9.59, 0.41, 36.46], [-9.59, 2.29, 34.87], [-9.59, 0.42, 33.28], [-9.58, 2.28, 31.68], [-9.58, 0.39, 30.09], [-9.57, 2.26, 28.49], [-9.66, 0.45, 26.93], [-7.99, 5.11, 38.05], [-7.99, 3.23, 36.46], [-7.99, 5.11, 34.87], [-7.99, 3.24, 33.28], [-7.99, 5.11, 31.67], [-7.99, 3.23, 30.09], [-7.99, 5.09, 28.35], [-7.99, 3.15, 26.89], [-12.78, 2.28, 38.05], [-12.78, 0.41, 36.46], [-12.78, 2.29, 34.87], [-12.78, 0.42, 33.28], [-12.78, 2.29, 31.68], [-12.79, 0.41, 30.11], [-12.76, 2.31, 28.52], [-12.86, 0.55, 27.0], [-11.18, 5.11, 38.05], [-11.18, 3.23, 36.46], [-11.18, 5.11, 34.87], [-11.18, 3.24, 33.28], [-11.18, 5.12, 31.68], [-11.17, 3.24, 30.12], [-11.21, 5.1, 28.43], [-11.16, 3.16, 27.03], [-14.38, 5.11, 38.05], [-14.38, 3.23, 36.46], [-14.38, 5.11, 34.87], [-14.38, 3.24, 33.28], [-14.38, 5.12, 31.68], [-14.38, 3.26, 30.11], [-14.4, 5.12, 28.4], [-14.33, 3.14, 26.99]], "relaxed_positions_A": [[-9.98, 3.24, 7.38], [-7.99, 4.36, 6.75], [-11.97, 5.63, 8.82], [-9.98, 1.41, 8.92], [-9.98, 2.83, 10.92], [-11.97, 4.25, 10.87], [-11.97, 0.0, 12.89], [-9.98, 1.41, 12.89], [-9.98, 2.82, 14.88], [-11.97, 4.23, 14.88], [-11.97, 0.0, 16.88], [-9.98, 1.41, 16.88], [-9.98, 2.82, 18.87], [-11.97, 4.23, 18.87], [-11.98, 5.63, 20.88], [-10.0, 1.43, 20.88], [-9.92, 2.93, 22.78], [-12.0, 4.19, 22.85], [-11.78, 4.87, 25.17], [-9.75, 2.24, 25.16], [-5.99, 3.24, 7.38], [-3.99, 4.36, 6.75], [-7.98, 5.63, 8.82], [-5.99, 1.41, 8.92], [-5.99, 2.83, 10.92], [-7.98, 4.25, 10.87], [-7.98, 0.0, 12.89], [-5.99, 1.41, 12.89], [-5.99, 2.82, 14.88], [-7.98, 4.23, 14.88], [-7.98, 0.0, 16.88], [-5.99, 1.41, 16.88], [-5.99, 2.82, 18.87], [-7.98, 4.23, 18.87], [-7.98, 0.1, 20.78], [-5.97, 1.43, 20.88], [-6.05, 2.93, 22.78], [-7.98, 4.41, 22.78], [-7.99, 5.14, 25.11], [-6.23, 2.23, 25.16], [-2.0, 3.24, 7.38], [-0.0, 4.36, 6.75], [-3.99, 5.63, 8.82], [-2.0, 1.41, 8.92], [-1.99, 2.83, 10.92], [-3.99, 4.25, 10.87], [-3.99, 0.0, 12.89], [-2.0, 1.41, 12.89], [-2.0, 2.82, 14.88], [-3.99, 4.23, 14.88], [-3.99, 0.0, 16.88], [-2.0, 1.41, 16.88], [-2.0, 2.82, 18.87], [-3.99, 4.23, 18.87], [-3.99, 5.62, 20.88], [-2.0, 1.37, 20.86], [-1.99, 2.72, 22.88], [-3.97, 4.19, 22.85], [-4.19, 4.86, 25.17], [-1.81, 1.51, 25.08], [-13.97, 3.24, 7.38], [-11.98, 4.36, 6.75], [-15.96, 5.63, 8.82], [-13.97, 1.41, 8.92], [-13.97, 2.83, 10.92], [-15.97, 4.25, 10.87], [0.0, 0.0, 12.89], [-13.97, 1.41, 12.89], [-13.97, 2.82, 14.88], [0.0, 4.23, 14.88], [0.0, 0.0, 16.88], [-13.97, 1.41, 16.88], [-13.97, 2.82, 18.87], [0.0, 4.23, 18.87], [-0.0, -0.0, 20.87], [-13.97, 1.37, 20.86], [-13.98, 2.72, 22.88], [-15.97, 4.12, 22.78], [-15.97, 4.33, 25.18], [-14.16, 1.51, 25.09], [-0.0, 2.33, 38.11], [-0.0, 0.46, 36.51], [-0.01, 2.33, 34.93], [-0.0, 0.46, 33.33], [-0.0, 2.33, 31.73], [-0.0, 0.47, 30.11], [-0.0, 2.39, 28.5], [-0.0, 0.69, 26.88], [-3.2, 2.33, 38.11], [-3.2, 0.46, 36.51], [-3.2, 2.33, 34.93], [-3.2, 0.46, 33.33], [-3.19, 2.33, 31.74], [-3.19, 0.45, 30.16], [-3.22, 2.36, 28.59], [-3.13, 0.59, 27.06], [-1.6, 5.15, 38.11], [-1.6, 3.28, 36.51], [-1.6, 5.15, 34.93], [-1.6, 3.28, 33.33], [-1.59, 5.16, 31.74], [-1.59, 3.31, 30.16], [-1.57, 5.16, 28.45], [-1.67, 3.19, 27.03], [-6.39, 2.33, 38.11], [-6.39, 0.46, 36.51], [-6.39, 2.33, 34.93], [-6.39, 0.46, 33.33], [-6.39, 2.31, 31.75], [-6.4, 0.41, 30.14], [-6.42, 2.27, 28.58], [-6.32, 0.49, 27.0], [-4.79, 5.15, 38.11], [-4.79, 3.28, 36.51], [-4.8, 5.15, 34.93], [-4.79, 3.28, 33.33], [-4.79, 5.16, 31.74], [-4.81, 3.28, 30.18], [-4.76, 5.13, 28.49], [-4.85, 3.18, 27.09], [-9.58, 2.33, 38.11], [-9.58, 0.46, 36.51], [-9.59, 2.33, 34.93], [-9.58, 0.46, 33.33], [-9.58, 2.31, 31.75], [-9.57, 0.41, 30.14], [-9.56, 2.27, 28.58], [-9.65, 0.49, 27.0], [-7.99, 5.15, 38.11], [-7.99, 3.28, 36.51], [-7.99, 5.15, 34.93], [-7.99, 3.28, 33.33], [-7.99, 5.14, 31.74], [-7.99, 3.27, 30.15], [-7.99, 5.08, 28.4], [-7.99, 3.11, 26.92], [-12.78, 2.33, 38.11], [-12.78, 0.46, 36.51], [-12.78, 2.33, 34.93], [-12.78, 0.46, 33.33], [-12.78, 2.33, 31.74], [-12.79, 0.45, 30.16], [-12.76, 2.36, 28.59], [-12.84, 0.59, 27.06], [-11.18, 5.15, 38.11], [-11.18, 3.28, 36.51], [-11.18, 5.15, 34.93], [-11.18, 3.28, 33.33], [-11.18, 5.16, 31.74], [-11.16, 3.28, 30.18], [-11.21, 5.13, 28.49], [-11.12, 3.18, 27.09], [-14.37, 5.15, 38.11], [-14.37, 3.28, 36.51], [-14.37, 5.15, 34.93], [-14.37, 3.28, 33.33], [-14.38, 5.16, 31.74], [-14.38, 3.31, 30.16], [-14.4, 5.16, 28.45], [-14.3, 3.19, 27.03]], "largest_force_eV_per_A": 0.056}, "notes_on_the_results": {"warnings": ["The joined cell has rearranged, moving an atom of Zn in ZnSe by 1.3 Å, and another search could end elsewhere.", "The crystals have begun to react or mix, and the values include that. These atoms have lost at least half of their shortest bonds to their own crystal, and are bonded to the other: 4 Zn of ZnSe (from Se to Mo) and 4 Se of ZnSe (from Zn to Mo)."]}, "run_times": ["structure search with the learned potential PET-MAD and D3 (160 atoms): 269 s on 16 vCPUs (AMD EPYC).", "r²SCAN+rVV10 potentials and edges of a bulk crystal in our DFT code (2 atoms): 5 s on 16 vCPUs (Intel Xeon).", "HSE06 band edges of a bulk crystal in our DFT code (2 atoms): 6 s on 16 vCPUs (AMD EPYC).", "r²SCAN+rVV10 relaxation of a slab in our DFT code, 3 runs (80 to 160 atoms): 83 to 1,053 s each on 16 vCPUs (AMD EPYC).", "r²SCAN+rVV10 single point of a slab in our DFT code, 3 runs (80 to 160 atoms): 72 to 399 s each on 16 vCPUs (AMD EPYC, Intel Xeon)."]}